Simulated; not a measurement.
{"material": "P2₁/c HfO₂(10-1) on P6₃mc ZnO(10-10)", "family": "junctions of semiconductors and insulators", "design": {"substrate": "ZnO", "film": "HfO2", "fit": 1}, "method": "One abrupt interface between two stoichiometric slabs in vacuum, at 0 K, with the film strained to the substrate. Indices are on the axes of each space group's standard setting. Each crystal was relaxed beforehand in r²SCAN+rVV10 in VASP. The learned potential PET-MAD ranked its faces and endings, and with D3 chose the arrangement, and but for magnetic metals and some other magnets set the film's thinning and inner displacements and each slab's far face, which DFT holds as they are. r²SCAN+rVV10 in our DFT code (PAW, 480 eV, dipole correction) relaxed up to 6 Å on each side of the interface, and the same atoms of each slab alone, for up to three pairs of endings. The values are those of the pair with the highest work of separation less the cost of its two cuts, which is the potential's less what the bare slabs gain in DFT. Band edges are those of the unstrained bulk crystals in HSE06, plus any spin–orbit shift from r²SCAN in VASP, lined up by the atoms' potentials in each slab's middle, and followed to the interface along any field there.", "check_against_measurements": {"summary": "The valence offsets were compared with published measurements on 103 pairs, whatever face was measured, and the conduction offsets on 40, many of them derived from measured gaps. They were 0.91 and 0.93 eV off (root mean square). Half of the valence offsets were within 0.38 eV, but 19 missed by over 1 eV, and the worst by 3.9 eV. Sorted afterwards, those with a face that is said to be made neutral by a partly filled plane, or with a warning of a field, did no better than predicting no change, and those with a gap of over 6 eV were about 1.2 eV off. The work and the dipole are unchecked. About a fifth of the library was added after this comparison: most of its magnets, ordered alloys and semimetals, every crystal of over 24 atoms, and those with Pr, Nd or a noble gas.", "properties": {"valence offset": {"bar": "missed, with a mean error in a change of 0.92 eV, against a bar of 0.35 and 1.76 for predicting no change", "least_change_taken_as_resolved": "0.95 eV"}, "conduction offset": {"bar": "missed, with a mean error in a change of 0.70 eV, against a bar of 0.35 and 1.42 for predicting no change", "least_change_taken_as_resolved": "0.95 eV"}}}, "warnings": ["Nothing tests how far the two crystals would react in time, or whether this interface could be grown. Other faces, endings or oxygen contents can give very different values."], "caution": "Some of these results are doubtful; see the notes after them.", "substrate": {"formula": "ZnO", "space_group": "P6_3mc", "lattice_lengths_A": [3.232, 3.232, 5.202], "face": "(10-10)", "cells_in_the_ending": 1, "outer_planes_before_relaxing": "ZnO, ZnO at 0.9 Å, ZnO at 2.8 Å", "on_the_relaxed_bare_face": "each element's outermost atom lies at a depth of 0.0 Å for O and 0.3 Å for Zn", "hse06_gap_eV": 2.52, "r2scan_rvv10_gap_without_spin_orbit_coupling_eV": 1.19, "spin_orbit_coupling_included": true, "bare_ionisation_energy_eV": 7.08, "bare_electron_affinity_eV": 4.55}, "film": {"formula": "HfO2", "space_group": "P2_1/c", "lattice_lengths_A": [5.093, 5.17, 5.267], "face": "(10-1)", "cells_in_the_ending": 1, "outer_planes_before_relaxing": "O, HfO at 0.7 Å, HfO at 1.1 Å, O₂ at 1.9 Å (the cut goes through a plane of O₂, and leaves it partly filled, with O)", "on_the_relaxed_bare_face": "each element's outermost atom lies at a depth of 0.0 Å for O and 1.0 Å for Hf", "note": "The lattice lengths are the unstrained crystal's, and the bare levels the strained film's.", "hse06_gap_eV": 5.67, "r2scan_rvv10_gap_without_spin_orbit_coupling_eV": 4.57, "spin_orbit_coupling_included": true, "bare_ionisation_energy_eV": 7.69, "bare_electron_affinity_eV": 2.03}, "fit": "1 cell of HfO₂(10-1) on 2 of ZnO(10-10), with [010] along [0001], in 33.6 Å² and 124 atoms; the film is strained by +0.6% and −3.5% in the plane and +1.3% along its normal", "values": {"valence_offset_eV": -0.21, "conduction_offset_eV": 2.93, "work_of_separation_J_per_m2": 1.83, "shortest_distance_across_A": 1.98, "interface_dipole_eV": 0.41, "alignment": "straddling (type I), with the lower conduction edge in ZnO and the higher valence edge in ZnO"}, "standard_errors": {}, "definitions": {"valence_offset_eV": "The film's valence edge less the substrate's.", "conduction_offset_eV": "The film's conduction edge less the substrate's.", "work_of_separation_J_per_m2": "The energy to part the interface into two relaxed slabs, with the film still strained.", "shortest_distance_across_A": "The shortest distance between an atom of the substrate and one of the film.", "interface_dipole_eV": "How far joining raises the film's levels against the substrate's, from where a common vacuum level puts them."}, "search": ["the learned potential PET-MAD, with D3's dispersion, relaxed 32 placings, and has a work of separation of 1.87 J/m² for this one", "ZnO ends, before relaxing and in one cell of its face, in ZnO, ZnO at 0.9 Å, ZnO at 2.8 Å", "HfO₂ ends, before relaxing and in one cell of its face, in O, HfO at 0.7 Å, HfO at 1.1 Å, O₂ at 1.9 Å (the cut goes through a plane of O₂, and leaves it partly filled, with O)"], "other_endings": [], "bonding": "shortest distance across 1.98 Å (O–Zn, the film's atom first); contacts within 1.17 times their covalent radii and 0.7 Å of both atoms' shortest: O–Zn 3.0 per nm² at 1.98 Å, Hf–O 5.9 per nm² at 2.12–2.22 Å", "structure": {"cell_A": [[0.0, 5.202, 0.0], [-6.464, 0.0, 0.0], [0.0, 0.0, 56.0]], "symbols": "Zn O Zn O Zn O Zn O Zn O Zn O Zn O Zn O Zn O Zn O Zn O Zn O Zn O Zn O Zn O Zn O Zn O Zn O Zn O Zn O Zn O Zn O Zn O Zn O Zn O Zn O Zn O Zn O Zn O Zn O Zn O Zn O O Hf O O Hf O O Hf O O Hf O O Hf O O Hf O O Hf O O Hf O O Hf O O Hf O O Hf O O Hf O O Hf O O Hf O O Hf O O Hf O O Hf O O Hf O O Hf O O Hf O", "substrate_atoms": 64, "positions_from_the_learned_potential_A": [[-1.62, 5.03, 7.49], [-1.62, 3.22, 7.17], [-0.0, 2.61, 7.97], [-0.01, 0.64, 8.1], [-0.0, 5.19, 10.0], [-0.0, 3.23, 9.93], [-1.62, 2.62, 10.84], [-1.62, 0.64, 10.88], [-1.62, 0.0, 12.73], [-1.62, 3.23, 12.73], [-0.0, 2.6, 13.66], [-0.0, 0.63, 13.66], [-0.0, 0.0, 15.53], [-0.0, 3.23, 15.53], [-1.62, 2.6, 16.46], [-1.62, 0.63, 16.46], [-1.62, 0.0, 18.33], [-1.62, 3.23, 18.33], [-0.0, 2.6, 19.26], [-0.0, 0.63, 19.26], [-0.0, 0.0, 21.13], [-0.0, 3.23, 21.13], [-1.62, 2.6, 22.06], [-1.62, 0.63, 22.06], [-1.59, 0.02, 23.95], [-1.66, 3.24, 23.92], [-3.29, 2.64, 24.84], [-3.22, 0.66, 24.88], [-6.29, 0.0, 26.8], [-0.13, 3.22, 26.58], [-1.75, 2.51, 27.32], [-1.55, 0.6, 27.58], [-4.86, 5.03, 7.49], [-4.85, 3.22, 7.17], [-3.23, 2.61, 7.97], [-3.24, 0.64, 8.1], [-3.23, 5.19, 10.0], [-3.23, 3.23, 9.93], [-4.85, 2.62, 10.84], [-4.85, 0.64, 10.88], [-4.85, 0.0, 12.73], [-4.85, 3.23, 12.73], [-3.23, 2.6, 13.66], [-3.23, 0.63, 13.66], [-3.23, 0.0, 15.53], [-3.23, 3.23, 15.53], [-4.85, 2.6, 16.46], [-4.85, 0.63, 16.46], [-4.85, 0.0, 18.33], [-4.85, 3.23, 18.33], [-3.23, 2.6, 19.26], [-3.23, 0.63, 19.26], [-3.23, 0.0, 21.13], [-3.23, 3.23, 21.13], [-4.85, 2.6, 22.06], [-4.85, 0.63, 22.06], [-4.83, 0.02, 23.92], [-4.87, 3.25, 23.9], [-0.02, 2.58, 24.77], [-6.43, 0.61, 24.91], [-3.29, 0.08, 26.75], [-3.38, 3.32, 26.71], [-5.03, 2.84, 27.79], [-4.73, 0.92, 27.82], [-2.03, 2.39, 48.83], [-0.29, 2.43, 47.84], [-4.89, 1.39, 47.9], [-5.22, 3.87, 47.67], [-3.44, 2.73, 47.44], [-1.49, 3.41, 46.61], [-0.59, 0.8, 46.74], [-5.11, 0.18, 46.17], [-3.21, 1.27, 45.95], [-3.66, 3.95, 45.61], [-1.77, 5.0, 45.39], [-6.32, 4.44, 44.77], [-5.35, 1.81, 44.75], [-3.48, 2.39, 44.04], [-1.57, 1.37, 43.89], [-2.02, 3.88, 43.57], [-0.1, 2.85, 43.48], [-4.69, 3.45, 42.79], [-3.69, 0.85, 42.68], [-1.79, 0.25, 42.02], [-6.35, 1.28, 41.89], [-0.34, 3.96, 41.58], [-4.91, 4.99, 41.45], [-3.01, 4.39, 40.79], [-2.0, 1.79, 40.68], [-0.1, 2.39, 40.02], [-4.66, 1.36, 39.89], [-5.13, 3.88, 39.58], [-3.23, 2.85, 39.44], [-1.33, 3.45, 38.79], [-0.32, 0.85, 38.68], [-4.89, 0.25, 38.02], [-2.99, 1.28, 37.88], [-3.45, 3.96, 37.58], [-1.54, 4.99, 37.44], [-6.11, 4.39, 36.79], [-5.11, 1.79, 36.68], [-3.21, 2.39, 36.02], [-1.3, 1.36, 35.89], [-1.77, 3.88, 35.58], [-6.33, 2.85, 35.44], [-4.43, 3.45, 34.79], [-3.43, 0.85, 34.68], [-1.55, 0.24, 34.0], [-6.12, 1.3, 33.87], [-0.08, 3.95, 33.57], [-4.65, 4.99, 33.42], [-2.8, 4.31, 32.85], [-1.74, 1.67, 32.52], [-6.33, 2.41, 32.0], [-4.49, 1.33, 31.85], [-4.89, 3.91, 31.51], [-3.0, 2.83, 31.34], [-1.13, 3.64, 30.96], [-6.46, 1.19, 30.3], [-4.62, 0.21, 29.91], [-2.83, 1.31, 29.91], [-3.17, 3.98, 29.51], [-1.35, 5.08, 29.56], [-6.01, 4.18, 28.9]], "relaxed_positions_A": [[-1.62, 5.03, 7.49], [-1.62, 3.22, 7.17], [-0.0, 2.61, 7.97], [-0.01, 0.64, 8.1], [-0.0, 5.19, 10.0], [-0.0, 3.23, 9.93], [-1.62, 2.62, 10.84], [-1.62, 0.64, 10.88], [-1.62, 0.0, 12.73], [-1.62, 3.23, 12.73], [0.0, 2.6, 13.66], [0.0, 0.63, 13.66], [0.0, 0.0, 15.53], [0.0, 3.23, 15.53], [-1.62, 2.6, 16.46], [-1.62, 0.63, 16.46], [-1.62, 0.0, 18.33], [-1.62, 3.23, 18.33], [0.0, 2.6, 19.26], [0.0, 0.63, 19.26], [0.0, 0.0, 21.13], [0.0, 3.23, 21.13], [-1.62, 2.6, 22.06], [-1.62, 0.63, 22.06], [-1.59, 0.01, 23.96], [-1.67, 3.24, 23.91], [-3.29, 2.64, 24.84], [-3.23, 0.66, 24.87], [-6.28, 0.0, 26.8], [-0.17, 3.22, 26.59], [-1.78, 2.53, 27.38], [-1.54, 0.61, 27.58], [-4.86, 5.03, 7.49], [-4.85, 3.22, 7.17], [-3.23, 2.61, 7.97], [-3.24, 0.64, 8.1], [-3.23, 5.19, 10.0], [-3.23, 3.23, 9.93], [-4.85, 2.62, 10.84], [-4.85, 0.64, 10.88], [-4.85, 0.0, 12.73], [-4.85, 3.23, 12.73], [-3.23, 2.6, 13.66], [-3.23, 0.63, 13.66], [-3.23, 0.0, 15.53], [-3.23, 3.23, 15.53], [-4.85, 2.6, 16.46], [-4.85, 0.63, 16.46], [-4.85, 0.0, 18.33], [-4.85, 3.23, 18.33], [-3.23, 2.6, 19.26], [-3.23, 0.63, 19.26], [-3.23, 0.0, 21.13], [-3.23, 3.23, 21.13], [-4.85, 2.6, 22.06], [-4.85, 0.63, 22.06], [-4.83, 0.02, 23.92], [-4.88, 3.25, 23.9], [-0.03, 2.57, 24.78], [-6.43, 0.6, 24.9], [-3.28, 0.09, 26.76], [-3.39, 3.32, 26.71], [-5.05, 2.85, 27.79], [-4.73, 0.92, 27.81], [-2.02, 2.4, 48.82], [-0.29, 2.44, 47.83], [-4.88, 1.4, 47.89], [-5.21, 3.88, 47.66], [-3.43, 2.74, 47.43], [-1.48, 3.42, 46.6], [-0.58, 0.81, 46.73], [-5.11, 0.2, 46.16], [-3.21, 1.28, 45.94], [-3.65, 3.96, 45.6], [-1.76, 5.01, 45.38], [-6.31, 4.45, 44.76], [-5.34, 1.82, 44.74], [-3.48, 2.41, 44.03], [-1.56, 1.38, 43.88], [-2.01, 3.89, 43.56], [-0.09, 2.86, 43.47], [-4.68, 3.47, 42.78], [-3.68, 0.86, 42.67], [-1.78, 0.26, 42.01], [-6.34, 1.29, 41.88], [-0.34, 3.97, 41.57], [-4.9, 5.0, 41.44], [-3.0, 4.4, 40.78], [-2.0, 1.8, 40.67], [-0.1, 2.4, 40.01], [-4.66, 1.37, 39.88], [-5.12, 3.9, 39.57], [-3.22, 2.86, 39.43], [-1.32, 3.47, 38.78], [-0.32, 0.86, 38.67], [-4.88, 0.26, 38.01], [-2.98, 1.29, 37.87], [-3.44, 3.97, 37.57], [-1.54, 5.0, 37.43], [-6.1, 4.4, 36.78], [-5.1, 1.8, 36.67], [-3.2, 2.4, 36.01], [-1.3, 1.37, 35.88], [-1.76, 3.9, 35.57], [-6.32, 2.86, 35.43], [-4.42, 3.47, 34.78], [-3.42, 0.86, 34.67], [-1.54, 0.25, 33.99], [-6.11, 1.31, 33.86], [-0.08, 3.97, 33.56], [-4.64, 5.0, 33.43], [-2.78, 4.33, 32.84], [-1.73, 1.68, 32.51], [-6.32, 2.43, 32.0], [-4.47, 1.35, 31.85], [-4.88, 3.92, 31.5], [-2.99, 2.85, 31.34], [-1.11, 3.65, 30.96], [-6.44, 1.2, 30.29], [-4.61, 0.22, 29.92], [-2.82, 1.32, 29.9], [-3.15, 3.99, 29.5], [-1.33, 5.1, 29.56], [-6.0, 4.19, 28.9]], "largest_force_eV_per_A": 0.043}, "notes_on_the_results": {"warnings": ["HfO₂'s bare levels, and so the dipole, are those of its partly filled plane, and may be far from a real surface's. So may the line-up, where the crystals hardly bond."]}, "run_times": ["structure search with the learned potential PET-MAD and D3 (124 atoms): 236 s on 16 vCPUs (AMD EPYC).", "r²SCAN+rVV10 potentials and edges of a bulk crystal in our DFT code, 2 runs (4 to 12 atoms): 4 to 13 s each on 16 vCPUs (AMD EPYC).", "HSE06 band edges of a bulk crystal in our DFT code, 2 runs (4 to 12 atoms): 9 to 13 s each on 16 vCPUs (AMD EPYC, Intel Xeon).", "r²SCAN+rVV10 relaxation of a slab in our DFT code, 3 runs (60 to 124 atoms): 28 to 435 s each on 16 vCPUs (AMD EPYC).", "r²SCAN+rVV10 single point of a slab in our DFT code, 3 runs (60 to 124 atoms): 24 to 123 s each on 16 vCPUs (AMD EPYC)."]}